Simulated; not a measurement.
{"material": "Cmcm Nb₂B₃(010) on Pn-3m Cu₂O(111)", "family": "metals on semiconductors and insulators", "design": {"substrate": "Cu2O", "film": "Nb2B3", "fit": 1}, "method": "One abrupt interface between two stoichiometric slabs in vacuum, at 0 K, with the film strained to the substrate. Indices are on the axes of each space group's standard setting. Each crystal was relaxed beforehand in r²SCAN+rVV10 in VASP. The learned potential PET-MAD ranked its faces and endings, and with D3 chose the arrangement, and but for magnetic metals and some other magnets set the film's thinning and inner displacements and each slab's far face, which DFT holds as they are. r²SCAN+rVV10 in our DFT code (PAW, 480 eV, dipole correction) relaxed up to 6 Å on each side of the interface, and the same atoms of each slab alone, for up to three pairs of endings. The values are those of the pair with the highest work of separation less the cost of its two cuts, which is the potential's less what the bare slabs gain in DFT. Band edges are those of the unstrained bulk crystals in HSE06, plus any spin–orbit shift from r²SCAN in VASP, lined up by the atoms' potentials in each slab's middle, and followed to the interface along any field there.", "check_against_measurements": {"summary": "The barriers were compared with published measurements on 249 pairs, whatever face was measured and with a pair's two barriers related by its measured gap, and were 0.45 eV off for electrons and 0.53 for holes (root mean square), with the largest misses on wide gaps. Their differences between two substrates under one metal beat predicting none, though for electrons only narrowly without the gaps of over 5 eV, but those between two metals on one substrate didn't: they were 0.44 eV off against 0.38, though 70% of those measured at 0.2 eV or more had the right sign. The works were compared with those of 62 pairs, mostly from liquid drops on ceramics or glass and then raised by 28% (the median by which the solid metals' calculated surface energies exceed their liquids' measured surface tensions), and were 0.76 J/m² too high on average, most of all on nitrides, SiC and diamond, and their differences were worse than predicting none (1.04 against 0.54 J/m²). The dipole is unchecked. Where two metals' barriers were calculated to differ by 0.65 eV or more, the measured difference was typically a third of that, so a ranking of metals is the calculation's, and may not hold in real contacts. The 25 electron barriers that were calculated at 0.6 eV or less, with 1.5 eV or more for holes, were 0.5 eV too low on average. About a fifth of the library was added after this comparison: most of its magnets, ordered alloys and semimetals, every crystal of over 24 atoms, and those with Pr, Nd or a noble gas. Eleven electron barriers with those metals, seven of them Cr's, were then 0.77 eV off, or 0.43 without Cr on BN, which was 2.2 eV too low. Three more were stopped unfinished.", "properties": {"electron barrier": {"bar": "missed, with an error in a change of substrate of 0.63 eV, against a bar of 0.40 and 1.31 for predicting no change", "least_change_taken_as_resolved": "0.65 eV"}, "hole barrier": {"bar": "missed, with an error in a change of substrate of 0.80 eV, against a bar of 0.40 and 1.71 for predicting no change", "least_change_taken_as_resolved": "0.8 eV"}}, "failed": {"a barrier's change between two metals on one substrate": "an error of 0.44 eV, against a bar of 0.40 and 0.38 for predicting no change", "work of separation": "an error in a change of 1.04 J/m², against a bar of 0.45 and 0.54 for predicting no change"}}, "known_limit": "Against measurements of liquid metals on crystals with a gap, this method's works of separation did worse than predicting no change. They are those of ideal, clean faces, and can be many times the measured ones, above all on diamond, SiC and nitrides.", "warnings": ["Nothing tests how far the two crystals would react in time, or whether this interface could be grown. Other faces, endings or oxygen contents can give very different values."], "caution": "Some of these results are doubtful; see the notes after them.", "substrate": {"formula": "Cu2O", "space_group": "Pn-3m", "lattice_lengths_A": [4.24, 4.24, 4.24], "face": "(111)", "cells_in_the_ending": 1, "outer_planes_before_relaxing": "O, Cu₄ at 0.6 Å, O at 1.2 Å, O at 2.4 Å", "on_the_relaxed_bare_face": "each element's outermost atom lies at a depth of 0.0 Å for O and 0.6 Å for Cu", "hse06_gap_eV": 1.95, "r2scan_rvv10_gap_without_spin_orbit_coupling_eV": 0.79, "spin_orbit_coupling_included": true, "bare_ionisation_energy_eV": 5.67, "bare_electron_affinity_eV": 3.72}, "film": {"formula": "Nb2B3", "space_group": "Cmcm", "lattice_lengths_A": [3.302, 19.476, 3.123], "face": "(010)", "cells_in_the_ending": 1, "outer_planes_before_relaxing": "Nb, B at 0.7 Å, B at 1.7 Å, Nb at 2.6 Å", "on_the_relaxed_bare_face": "each element's outermost atom lies at a depth of 0.0 Å for Nb and 0.7 Å for B", "note": "The lattice lengths are the unstrained crystal's, and the bare levels the strained film's.", "bare_work_function_eV": 4.2}, "fit": "6 cells of Nb₂B₃(010) on 2 of Cu₂O(111), with [001] along [10-1], in 62.3 Å² and 228 atoms; the film is strained by +4.9% and −4.0% in the plane and −0.4% along its normal", "values": {"electron_barrier_eV": 0.89, "hole_barrier_eV": 1.06, "work_of_separation_J_per_m2": 3.72, "shortest_distance_across_A": 2.06, "interface_dipole_eV": -0.41}, "standard_errors": {}, "definitions": {"electron_barrier_eV": "The substrate's conduction edge less the Fermi level.", "hole_barrier_eV": "The Fermi level less the substrate's valence edge.", "work_of_separation_J_per_m2": "The energy to part the interface into two relaxed slabs, with the film still strained.", "shortest_distance_across_A": "The shortest distance between an atom of the substrate and one of the film.", "interface_dipole_eV": "How far joining raises the film's levels against the substrate's, from where a common vacuum level puts them."}, "search": ["the learned potential PET-MAD, with D3's dispersion, relaxed 32 placings, and has a work of separation of 4.02 J/m² for this one", "Cu₂O ends, before relaxing and in one cell of its face, in O, Cu₄ at 0.6 Å, O at 1.2 Å, O at 2.4 Å", "Nb₂B₃ ends, before relaxing and in one cell of its face, in Nb, B at 0.7 Å, B at 1.7 Å, Nb at 2.6 Å"], "other_endings": [], "bonding": "shortest distance across 2.06 Å (Nb–O, the film's atom first); contacts within 1.17 times their covalent radii and 0.7 Å of both atoms' shortest: Nb–O 11.2 per nm² at 2.06–2.24 Å, B–Cu 6.4 per nm² at 2.31–2.32 Å, Nb–Cu 28.9 per nm² at 2.59–2.85 Å", "structure": {"cell_A": [[5.996, 0.0, 0.0], [0.0, 10.385, 0.0], [0.0, 0.0, 53.76]], "symbols": "O Cu Cu Cu Cu O O Cu Cu Cu Cu O O Cu Cu Cu Cu O O Cu Cu Cu Cu O O Cu Cu Cu Cu O O Cu Cu Cu Cu O O Cu Cu Cu Cu O O Cu Cu Cu Cu O O Cu Cu Cu Cu O O Cu Cu Cu Cu O O Cu Cu Cu Cu O O Cu Cu Cu Cu O O Cu Cu Cu Cu O O Cu Cu Cu Cu O O Cu Cu Cu Cu O O Cu Cu Cu Cu O O Cu Cu Cu Cu O O Cu Cu Cu Cu O Nb B B Nb B B Nb B B Nb Nb B B Nb B B Nb B B Nb Nb B B Nb B B Nb B B Nb Nb B B Nb B B Nb B B Nb Nb B B Nb B B Nb B B Nb Nb B B Nb B B Nb B B Nb Nb B B Nb B B Nb B B Nb Nb B B Nb B B Nb B B Nb Nb B B Nb B B Nb B B Nb Nb B B Nb B B Nb B B Nb Nb B B Nb B B Nb B B Nb Nb B B Nb B B Nb B B Nb", "substrate_atoms": 108, "positions_from_the_learned_potential_A": [[3.0, 1.24, 7.28], [0.07, 2.38, 8.16], [4.49, 0.47, 7.95], [1.52, 0.44, 7.93], [2.97, 2.92, 7.95], [6.0, 9.9, 8.44], [5.98, 3.45, 9.72], [0.0, 10.16, 10.27], [1.47, 2.62, 10.4], [4.5, 2.6, 10.39], [2.99, 10.37, 10.3], [2.99, 1.71, 10.91], [0.0, 0.0, 12.11], [3.0, 1.73, 12.72], [4.5, 4.33, 12.72], [1.5, 4.33, 12.72], [6.0, 1.73, 12.72], [6.0, 3.46, 13.33], [3.0, 1.73, 14.56], [6.0, 3.46, 15.17], [4.5, 0.87, 15.17], [1.5, 0.87, 15.17], [3.0, 3.46, 15.17], [0.0, 0.0, 15.78], [0.0, 3.46, 17.0], [0.0, 0.0, 17.62], [1.5, 2.6, 17.62], [4.5, 2.6, 17.62], [3.0, -0.0, 17.62], [3.0, 1.73, 18.23], [0.0, 0.0, 19.45], [3.0, 1.73, 20.06], [4.5, 4.33, 20.06], [1.5, 4.33, 20.06], [0.0, 1.73, 20.06], [0.0, 3.46, 20.68], [3.0, 1.73, 21.9], [0.0, 3.46, 22.51], [4.5, 0.87, 22.51], [1.5, 0.87, 22.51], [3.0, 3.46, 22.51], [6.0, 0.0, 23.23], [5.99, 3.26, 24.34], [5.98, 0.12, 25.14], [1.62, 2.65, 24.94], [4.37, 2.62, 24.95], [3.0, 0.25, 24.92], [2.99, 1.79, 25.86], [5.99, 0.59, 26.98], [1.7, 1.49, 27.59], [4.33, 5.4, 27.53], [1.67, 5.39, 27.52], [4.29, 1.51, 27.58], [4.55, 3.49, 27.5], [0.0, 6.44, 7.28], [3.06, 7.57, 8.16], [1.49, 5.67, 7.95], [4.52, 5.64, 7.93], [5.97, 8.12, 7.95], [3.0, 4.71, 8.44], [2.98, 8.65, 9.72], [3.0, 4.97, 10.27], [4.47, 7.81, 10.4], [1.5, 7.8, 10.39], [5.99, 5.18, 10.3], [5.98, 6.91, 10.91], [3.0, 5.19, 12.11], [0.0, 6.92, 12.72], [1.5, 9.52, 12.72], [4.5, 9.52, 12.72], [3.0, 6.92, 12.72], [3.0, 8.65, 13.33], [0.0, 6.92, 14.56], [3.0, 8.65, 15.17], [1.5, 6.06, 15.17], [4.5, 6.06, 15.17], [6.0, 8.65, 15.17], [3.0, 5.19, 15.78], [3.0, 8.65, 17.0], [3.0, 5.19, 17.62], [4.5, 7.79, 17.62], [1.5, 7.79, 17.62], [0.0, 5.19, 17.62], [0.0, 6.92, 18.23], [3.0, 5.19, 19.45], [0.0, 6.92, 20.06], [1.5, 9.52, 20.06], [4.5, 9.52, 20.06], [3.0, 6.92, 20.06], [3.0, 8.65, 20.68], [0.0, 6.92, 21.9], [3.0, 8.65, 22.51], [1.5, 6.06, 22.51], [4.5, 6.06, 22.51], [0.0, 8.65, 22.51], [3.0, 5.18, 23.17], [2.99, 8.92, 24.33], [2.84, 5.11, 25.1], [4.5, 7.93, 24.6], [1.48, 7.91, 24.6], [0.03, 5.05, 24.63], [5.98, 6.87, 24.62], [1.45, 3.47, 27.5], [0.01, 6.74, 26.52], [1.16, 8.74, 27.14], [4.84, 8.71, 27.14], [3.0, 7.06, 26.38], [3.0, 8.83, 27.58], [1.5, 1.77, 46.48], [2.99, 0.04, 45.8], [1.5, 0.04, 44.87], [2.99, 1.77, 43.94], [1.49, 0.04, 43.08], [2.99, 0.04, 42.18], [1.49, 1.77, 41.33], [2.99, 0.04, 40.41], [1.49, 0.04, 39.45], [2.99, 1.77, 38.75], [1.49, 0.04, 36.86], [2.99, 1.77, 36.15], [1.49, 1.77, 35.2], [2.99, 0.04, 34.27], [1.49, 1.78, 33.41], [2.99, 1.78, 32.52], [1.5, 3.5, 31.62], [2.99, 1.77, 30.72], [1.51, 1.72, 29.81], [3.0, 3.47, 28.96], [1.5, 8.69, 46.48], [2.99, 6.96, 45.8], [1.5, 6.96, 44.87], [2.99, 8.69, 43.94], [1.49, 6.96, 43.08], [2.99, 6.96, 42.18], [1.49, 8.69, 41.33], [2.99, 6.96, 40.41], [1.49, 6.96, 39.45], [2.99, 8.7, 38.75], [1.49, 6.96, 36.86], [2.99, 8.69, 36.15], [1.49, 8.69, 35.2], [2.99, 6.96, 34.27], [1.49, 8.69, 33.43], [2.99, 8.69, 32.57], [1.49, 0.06, 31.66], [2.99, 8.68, 30.83], [1.47, 8.69, 29.96], [3.0, 10.22, 29.11], [1.5, 5.23, 46.48], [2.99, 3.5, 45.8], [1.5, 3.5, 44.87], [2.99, 5.23, 43.94], [1.49, 3.5, 43.08], [2.99, 3.5, 42.18], [1.49, 5.23, 41.33], [2.99, 3.5, 40.41], [1.49, 3.5, 39.45], [2.99, 5.23, 38.75], [1.49, 3.5, 36.86], [2.99, 5.23, 36.15], [1.49, 5.23, 35.2], [2.99, 3.5, 34.27], [1.49, 5.22, 33.42], [2.99, 5.22, 32.52], [1.5, 6.94, 31.66], [2.99, 5.23, 30.72], [1.51, 5.28, 29.82], [3.0, 7.15, 29.05], [4.49, 1.77, 46.48], [5.99, 0.04, 45.8], [4.49, 0.04, 44.87], [5.99, 1.77, 43.94], [4.49, 0.04, 43.08], [5.99, 0.04, 42.18], [4.49, 1.77, 41.33], [5.99, 0.04, 40.41], [4.49, 0.04, 39.45], [5.99, 1.77, 38.75], [4.49, 0.04, 36.86], [5.99, 1.77, 36.15], [4.49, 1.77, 35.2], [5.99, 0.04, 34.27], [4.49, 1.78, 33.41], [5.99, 1.78, 32.51], [4.49, 3.5, 31.62], [5.99, 1.77, 30.69], [4.48, 1.73, 29.81], [5.99, 3.56, 28.95], [4.49, 8.69, 46.48], [5.99, 6.96, 45.8], [4.49, 6.96, 44.87], [5.99, 8.69, 43.94], [4.49, 6.96, 43.08], [5.99, 6.96, 42.18], [4.49, 8.69, 41.33], [5.99, 6.96, 40.41], [4.49, 6.96, 39.45], [5.99, 8.7, 38.75], [4.49, 6.96, 36.86], [5.99, 8.69, 36.15], [4.49, 8.69, 35.2], [5.99, 6.96, 34.27], [4.49, 8.69, 33.43], [5.99, 8.69, 32.56], [4.5, 0.06, 31.66], [5.99, 8.7, 30.81], [4.52, 8.69, 29.96], [5.99, 0.0, 29.0], [4.49, 5.23, 46.48], [5.99, 3.5, 45.8], [4.49, 3.5, 44.87], [5.99, 5.23, 43.94], [4.49, 3.5, 43.08], [5.99, 3.5, 42.18], [4.49, 5.23, 41.33], [5.99, 3.5, 40.41], [4.49, 3.5, 39.45], [5.99, 5.23, 38.75], [4.49, 3.5, 36.86], [5.99, 5.23, 36.15], [4.49, 5.23, 35.2], [5.99, 3.5, 34.27], [4.49, 5.22, 33.42], [5.99, 5.22, 32.52], [4.49, 6.94, 31.66], [5.99, 5.24, 30.71], [4.48, 5.28, 29.82], [5.99, 7.02, 29.09]], "relaxed_positions_A": [[3.0, 1.24, 7.28], [0.07, 2.38, 8.16], [4.49, 0.47, 7.95], [1.52, 0.44, 7.93], [2.97, 2.92, 7.95], [6.0, 9.9, 8.44], [5.98, 3.45, 9.72], [0.0, 10.16, 10.27], [1.47, 2.62, 10.4], [4.5, 2.6, 10.39], [2.99, 10.37, 10.3], [2.99, 1.71, 10.91], [0.0, 0.0, 12.11], [3.0, 1.73, 12.72], [4.5, 4.33, 12.72], [1.5, 4.33, 12.72], [6.0, 1.73, 12.72], [6.0, 3.46, 13.33], [3.0, 1.73, 14.56], [6.0, 3.46, 15.17], [4.5, 0.87, 15.17], [1.5, 0.87, 15.17], [3.0, 3.46, 15.17], [0.0, 0.0, 15.78], [0.0, 3.46, 17.0], [0.0, 0.0, 17.62], [1.5, 2.6, 17.62], [4.5, 2.6, 17.62], [3.0, 0.0, 17.62], [3.0, 1.73, 18.23], [0.0, 0.0, 19.45], [3.0, 1.73, 20.06], [4.5, 4.33, 20.06], [1.5, 4.33, 20.06], [0.0, 1.73, 20.06], [0.0, 3.46, 20.68], [3.0, 1.73, 21.9], [0.0, 3.46, 22.51], [4.5, 0.87, 22.51], [1.5, 0.87, 22.51], [3.0, 3.46, 22.51], [6.0, 0.0, 23.25], [5.99, 3.26, 24.33], [5.99, 0.15, 25.15], [1.61, 2.67, 24.96], [4.37, 2.67, 24.96], [2.99, 0.2, 24.96], [2.99, 1.8, 25.8], [5.99, 0.6, 27.0], [1.72, 1.48, 27.55], [4.3, 5.38, 27.52], [1.69, 5.37, 27.52], [4.27, 1.49, 27.55], [4.57, 3.46, 27.47], [0.0, 6.44, 7.28], [3.06, 7.57, 8.16], [1.49, 5.67, 7.95], [4.52, 5.64, 7.93], [5.97, 8.12, 7.95], [3.0, 4.71, 8.44], [2.98, 8.65, 9.72], [3.0, 4.97, 10.27], [4.47, 7.81, 10.4], [1.5, 7.8, 10.39], [5.99, 5.18, 10.3], [5.98, 6.91, 10.91], [3.0, 5.19, 12.11], [0.0, 6.92, 12.72], [1.5, 9.52, 12.72], [4.5, 9.52, 12.72], [3.0, 6.92, 12.72], [3.0, 8.65, 13.33], [0.0, 6.92, 14.56], [3.0, 8.65, 15.17], [1.5, 6.06, 15.17], [4.5, 6.06, 15.17], [6.0, 8.65, 15.17], [3.0, 5.19, 15.78], [3.0, 8.65, 17.0], [3.0, 5.19, 17.62], [4.5, 7.79, 17.62], [1.5, 7.79, 17.62], [0.0, 5.19, 17.62], [0.0, 6.92, 18.23], [3.0, 5.19, 19.45], [0.0, 6.92, 20.06], [1.5, 9.52, 20.06], [4.5, 9.52, 20.06], [3.0, 6.92, 20.06], [3.0, 8.65, 20.68], [0.0, 6.92, 21.9], [3.0, 8.65, 22.51], [1.5, 6.06, 22.51], [4.5, 6.06, 22.51], [0.0, 8.65, 22.51], [3.0, 5.19, 23.19], [3.0, 8.9, 24.33], [2.92, 5.05, 25.15], [4.5, 7.92, 24.62], [1.48, 7.92, 24.62], [0.02, 5.05, 24.65], [5.99, 6.87, 24.63], [1.41, 3.46, 27.47], [0.0, 6.74, 26.54], [1.14, 8.73, 27.16], [4.84, 8.72, 27.17], [2.99, 7.05, 26.38], [2.99, 8.78, 27.56], [1.5, 1.77, 46.55], [2.99, 0.03, 45.87], [1.5, 0.04, 44.94], [2.99, 1.77, 44.01], [1.49, 0.04, 43.15], [2.99, 0.04, 42.25], [1.49, 1.77, 41.4], [2.99, 0.04, 40.47], [1.49, 0.04, 39.52], [2.99, 1.77, 38.81], [1.49, 0.04, 36.93], [2.99, 1.77, 36.22], [1.49, 1.77, 35.26], [2.99, 0.04, 34.34], [1.49, 1.78, 33.46], [2.99, 1.78, 32.57], [1.49, 3.5, 31.67], [2.99, 1.76, 30.74], [1.51, 1.73, 29.84], [2.99, 3.43, 28.98], [1.5, 8.69, 46.55], [2.99, 6.96, 45.87], [1.5, 6.96, 44.94], [2.99, 8.69, 44.01], [1.49, 6.96, 43.15], [2.99, 6.96, 42.25], [1.49, 8.69, 41.4], [2.99, 6.96, 40.47], [1.49, 6.96, 39.52], [2.99, 8.69, 38.81], [1.49, 6.96, 36.93], [2.99, 8.69, 36.22], [1.49, 8.69, 35.26], [2.99, 6.96, 34.34], [1.49, 8.69, 33.47], [2.99, 8.7, 32.6], [1.49, 0.06, 31.69], [2.99, 8.69, 30.84], [1.46, 8.69, 29.96], [2.99, 10.24, 29.13], [1.5, 5.23, 46.55], [2.99, 3.5, 45.87], [1.5, 3.5, 44.94], [2.99, 5.23, 44.01], [1.49, 3.5, 43.15], [2.99, 3.5, 42.25], [1.49, 5.23, 41.4], [2.99, 3.5, 40.47], [1.49, 3.5, 39.52], [2.99, 5.23, 38.81], [1.49, 3.5, 36.93], [2.99, 5.23, 36.22], [1.49, 5.23, 35.26], [2.99, 3.5, 34.34], [1.49, 5.22, 33.46], [2.99, 5.21, 32.57], [1.5, 6.94, 31.69], [2.99, 5.22, 30.74], [1.51, 5.26, 29.83], [2.99, 7.13, 29.08], [4.49, 1.77, 46.55], [5.99, 0.03, 45.87], [4.49, 0.04, 44.94], [5.99, 1.77, 44.01], [4.49, 0.04, 43.15], [5.99, 0.04, 42.25], [4.49, 1.77, 41.4], [5.99, 0.04, 40.47], [4.49, 0.04, 39.52], [5.99, 1.77, 38.81], [4.49, 0.04, 36.93], [5.99, 1.77, 36.22], [4.49, 1.77, 35.26], [5.99, 0.04, 34.34], [4.49, 1.78, 33.46], [5.99, 1.78, 32.56], [4.49, 3.5, 31.67], [5.99, 1.77, 30.7], [4.48, 1.73, 29.84], [5.99, 3.55, 28.96], [4.49, 8.69, 46.55], [5.99, 6.96, 45.87], [4.49, 6.96, 44.94], [5.99, 8.69, 44.01], [4.49, 6.96, 43.15], [5.99, 6.96, 42.25], [4.49, 8.69, 41.4], [5.99, 6.96, 40.47], [4.49, 6.96, 39.52], [5.99, 8.69, 38.81], [4.49, 6.96, 36.93], [5.99, 8.69, 36.22], [4.49, 8.69, 35.26], [5.99, 6.96, 34.34], [4.49, 8.69, 33.47], [5.99, 8.69, 32.61], [4.5, 0.06, 31.69], [5.99, 8.7, 30.82], [4.52, 8.69, 29.96], [5.99, -0.0, 29.02], [4.49, 5.23, 46.55], [5.99, 3.5, 45.87], [4.49, 3.5, 44.94], [5.99, 5.23, 44.01], [4.49, 3.5, 43.15], [5.99, 3.5, 42.25], [4.49, 5.23, 41.4], [5.99, 3.5, 40.47], [4.49, 3.5, 39.52], [5.99, 5.23, 38.81], [4.49, 3.5, 36.93], [5.99, 5.23, 36.22], [4.49, 5.23, 35.26], [5.99, 3.5, 34.34], [4.49, 5.22, 33.46], [5.99, 5.22, 32.56], [4.48, 6.94, 31.69], [5.99, 5.23, 30.73], [4.47, 5.26, 29.83], [5.99, 7.02, 29.12]], "largest_force_eV_per_A": 0.064}, "notes_on_the_results": {"warnings": ["The joined cell has rearranged, moving an atom of O in Cu₂O by 2.4 Å, and another search could end elsewhere.", "The crystals have begun to react or mix, and the values include that. These atoms have lost at least half of their shortest bonds to their own crystal, and are bonded to the other: 2 Cu of Cu₂O (from O to B), 1 O of Cu₂O (from Cu to Nb) and 3 Cu of Cu₂O (from O to Nb)."]}, "run_times": ["structure search with the learned potential PET-MAD and D3 (228 atoms): 532 s on 16 vCPUs (AMD EPYC).", "r²SCAN+rVV10 potentials and edges of a bulk crystal in our DFT code (6 atoms): 6 s on 16 vCPUs (AMD EPYC).", "HSE06 band edges of a bulk crystal in our DFT code (6 atoms): 9 s on 16 vCPUs (AMD EPYC).", "r²SCAN+rVV10 relaxation of a slab in our DFT code, 3 runs (108 to 228 atoms): 195 to 1,148 s each on 16 vCPUs (Intel Xeon).", "r²SCAN+rVV10 single point of a slab in our DFT code (228 atoms): 509 s on 60 vCPUs (Intel Xeon).", "r²SCAN+rVV10 single point of a slab in our DFT code, 2 runs (108 to 120 atoms): 165 to 214 s each on 16 vCPUs (Intel Xeon)."]}